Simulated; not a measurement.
{"formula": "RbCm(SO4)2", "space_group": "P2/c", "property": "altermagnetism and spin splitting", "method": {"name": "r²SCAN", "program": "dft", "known_error": "Its classing of a given order agreed with a second analysis for all 137 antiferromagnets in our tests, so it is as sure as the calculated order and structure."}, "notes": ["These values belong to the calculated collinear order, which may well not be the real one, and another order would have others.", "In the calculated order, spins are opposed in all of the Cm–Cm pairs at 4.12 Å and in none at 5.26 Å. The real crystal's pattern can be another.", "The values leave out spin–orbit coupling.", "The remaining notes are on the crystal's structure and ground state.", "Nearly all the compounds of Cm from which the hull is built are copies of like elements' compounds, so a missing competing phase is likelier than usual.", "The gap in r²SCAN is typically 20 to 30% too narrow, by our tests.", "With spin–orbit coupling a gap in r²SCAN is usually too narrow, so it needn't be nearer the real one than the gap without.", "r²SCAN can choose the wrong magnetic order, or give one to a crystal that really has none."], "structure": {"cell": {"a": 8.872, "b": 5.264, "c": 7.871, "beta": 95.44}, "sites": [["Rb", "2e", 0, 0.195, 0.25], ["Cm", "2f", 0.5, 0.1143, 0.25], ["S", "4g", 0.2776, 0.3131, 0.8426], ["O", "4g", 0.139, 0.3033, 0.9251], ["O", "4g", 0.2715, 0.1476, 0.689], ["O", "4g", 0.3145, 0.4227, 0.297], ["O", "4g", 0.4123, 0.2086, 0.9549]], "relaxed_in": "r²SCAN", "starting_structure": "a guess, made by putting other elements into another crystal's structure, with its cell estimated from like compounds, by learned potentials and a fit to DFT's volumes"}, "values": {"is_altermagnet": false, "largest_spin_moment_within_a_sphere_μB": 6.46}, "ground_state": {"method": "r²SCAN", "program": "dft", "energy_above_hull_meV_per_atom": 0, "magnetic_order": "antiferromagnetic"}, "notes_on_the_results": {"notes": ["It isn't an altermagnet, since an inversion takes one spin's atoms to the other's, which makes the two spins' bands the same at every k-point. None of the orders that were searched is one."]}}